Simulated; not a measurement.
{"formula": "Sc8PtAu2", "space_group": "C2/m", "property": "Bader charges", "method": {"name": "r²SCAN, with Bader's analysis of the density", "program": "our DFT code", "known_error": "In our tests on over 100 crystals, our DFT code's and VASP's mean charges of an element differed by 0.01 e in the median, and by about 0.3 e at most, in perchlorates, where our DFT code's match a calculation with all the electrons."}, "notes": ["Sites are numbered by element in the order of the structure's list, and are given only where an element's atoms differ by 0.05 e or more.", "A Bader charge is not an oxidation state: in a salt it's usually smaller, and in an alloy it also counts how the atoms share the space.", "Our own script averages the atoms' charges, and gives any maximum of the density on a bond between two like atoms of a non-metal or metalloid to those atoms.", "Electrons between the atoms, as in an electride, count as an atom's unless the density has a maximum there.", "The values leave out spin–orbit coupling.", "The remaining notes are on the crystal's structure and ground state.", "r²SCAN can give a metal moments that are too large, or that the real one lacks, and can choose the wrong order."], "caution": "The crystal's structure or ground state is in some doubt; see the notes after the results.", "structure": {"cell": {"a": 16.156, "b": 4.784, "c": 6.425, "beta": 108.48}, "sites": [["Sc", "4i", 0.0924, 0, 0.4452], ["Sc", "4i", 0.1639, 0, 0.962], ["Sc", "4i", 0.302, 0, 0.6991], ["Sc", "4i", 0.4746, 0, 0.2211], ["Pt", "2a", 0, 0, 0], ["Au", "4i", 0.3172, 0, 0.2932]], "relaxed_in": "r²SCAN", "starting_structure": "a guess, made by putting other elements into a known structure and scaling its cell"}, "values": {"mean_charges_e": {"Sc": 1.31, "Pt": -3.74, "Au": -3.36}, "charges_of_unlike_sites_e": {"Sc1": 1.09, "Sc2": 1.47, "Sc3": 1.34, "Sc4": 1.33}, "mean_basin_volumes_Å3": {"Sc": 14.0, "Pt": 43.1, "Au": 40.1}}, "ground_state": {"method": "r²SCAN", "program": "our DFT code", "energy_above_hull_meV_per_atom": 26, "magnetic_order": "antiferromagnetic", "kind_of_order_is_decided_in_this_method": false}, "notes_on_the_results": {"notes": ["The remaining notes are on the crystal's structure and ground state.", "The magnetic order is undecided, since the lowest states are too close to rank with confidence."]}, "run_times": {"this_property": ["Our DFT code, r²SCAN single point with Bader charges (22 atoms, 216 k-points, spin-polarised): 1.9 min on 16 vCPUs (AMD EPYC)."]}}